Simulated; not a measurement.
{"material": "P6₃/mmc YSF(0001) on I4/mmm Ba₂PbO₄(112)", "family": "junctions of semiconductors and insulators", "design": {"substrate": "Ba2PbO4", "film": "YSF", "fit": 1}, "method": "One abrupt interface between two stoichiometric slabs in vacuum, at 0 K, with the film strained to the substrate. Indices are on the axes of each space group's standard setting. Each crystal was relaxed beforehand in r²SCAN+rVV10 in VASP. The learned potential PET-MAD ranked its faces and endings, and with D3 chose the arrangement, and but for magnetic metals and some other magnets set the film's thinning and inner displacements and each slab's far face, which DFT holds as they are. r²SCAN+rVV10 in our DFT code (PAW, 480 eV, dipole correction) relaxed up to 6 Å on each side of the interface, and the same atoms of each slab alone, for up to three pairs of endings. The values are those of the pair with the highest work of separation less the cost of its two cuts, which is the potential's less what the bare slabs gain in DFT. Band edges are those of the unstrained bulk crystals in HSE06, plus any spin–orbit shift from r²SCAN in VASP, lined up by the atoms' potentials in each slab's middle, and followed to the interface along any field there.", "check_against_measurements": {"summary": "The valence offsets were compared with published measurements on 103 pairs, whatever face was measured, and the conduction offsets on 40, many of them derived from measured gaps. They were 0.91 and 0.93 eV off (root mean square). Half of the valence offsets were within 0.38 eV, but 19 missed by over 1 eV, and the worst by 3.9 eV. Sorted afterwards, those with a face that is said to be made neutral by a partly filled plane, or with a warning of a field, did no better than predicting no change, and those with a gap of over 6 eV were about 1.2 eV off. The work and the dipole are unchecked. About a fifth of the library was added after this comparison: most of its magnets, ordered alloys and semimetals, every crystal of over 24 atoms, and those with Pr, Nd or a noble gas.", "properties": {"valence offset": {"bar": "missed, with a mean error in a change of 0.92 eV, against a bar of 0.35 and 1.76 for predicting no change", "least_change_taken_as_resolved": "0.95 eV"}, "conduction offset": {"bar": "missed, with a mean error in a change of 0.70 eV, against a bar of 0.35 and 1.42 for predicting no change", "least_change_taken_as_resolved": "0.95 eV"}}}, "known_limit": "Our DFT code often warns that a k-mesh, which is shifted off Γ, lacks the crystal's symmetry. For 107 bulk crystals with that warning, the HSE06 gaps were within 0.1 eV of VASP's. Its effect on the slabs is untested.", "warnings": ["Nothing tests how far the two crystals would react in time, or whether this interface could be grown. Other faces, endings or oxygen contents can give very different values."], "caution": "Some of these results are doubtful; see the notes after them.", "substrate": {"formula": "Ba2PbO4", "space_group": "I4/mmm", "lattice_lengths_A": [4.31, 4.31, 13.245], "face": "(112)", "cells_in_the_ending": 1, "outer_planes_before_relaxing": "O, BaO at 0.5 Å, Pb at 1.4 Å, BaO at 2.2 Å (the cut goes through a plane of O₂, and leaves it partly filled, with O)", "on_the_relaxed_bare_face": "each element's outermost atom lies at a depth of 0.0 Å for O, 0.3 Å for Ba and 0.9 Å for Pb", "hse06_gap_eV": 2.41, "r2scan_rvv10_gap_without_spin_orbit_coupling_eV": 1.74, "spin_orbit_coupling_included": true, "bare_ionisation_energy_eV": 6.01, "bare_electron_affinity_eV": 3.6}, "film": {"formula": "YSF", "space_group": "P6_3/mmc", "lattice_lengths_A": [4.027, 4.027, 16.708], "face": "(0001)", "cells_in_the_ending": 2, "outer_planes_before_relaxing": "YF₂, S₂ at 2.7 Å", "on_the_relaxed_bare_face": "each element's outermost atom lies at a depth of 0.0 Å for F, 1.3 Å for Y and 3.3 Å for S", "note": "The lattice lengths are the unstrained crystal's, and the bare levels the strained film's.", "hse06_gap_eV": 3.53, "r2scan_rvv10_gap_without_spin_orbit_coupling_eV": 2.94, "spin_orbit_coupling_included": true, "bare_ionisation_energy_eV": 7.52, "bare_electron_affinity_eV": 3.99}, "fit": "6 cells of YSF(0001) on 2 of Ba₂PbO₄(112), with [10-10] along [11-1], in 88.9 Å² and 206 atoms; the film is strained by +4.5% and +0.9% in the plane and −1.4% along its normal", "values": {"valence_offset_eV": 1.21, "conduction_offset_eV": 2.34, "work_of_separation_J_per_m2": 1.85, "shortest_distance_across_A": 2.15, "interface_dipole_eV": 2.72, "alignment": "staggered (type II), with the lower conduction edge in Ba₂PbO₄ and the higher valence edge in YSF"}, "standard_errors": {}, "definitions": {"valence_offset_eV": "The film's valence edge less the substrate's.", "conduction_offset_eV": "The film's conduction edge less the substrate's.", "work_of_separation_J_per_m2": "The energy to part the interface into two relaxed slabs, with the film still strained.", "shortest_distance_across_A": "The shortest distance between an atom of the substrate and one of the film.", "interface_dipole_eV": "How far joining raises the film's levels against the substrate's, from where a common vacuum level puts them."}, "search": ["the learned potential PET-MAD, with D3's dispersion, relaxed 32 placings, and has a work of separation of 1.97 J/m² for this one", "Ba₂PbO₄ ends, before relaxing and in one cell of its face, in O, BaO at 0.5 Å, Pb at 1.4 Å, BaO at 2.2 Å (the cut goes through a plane of O₂, and leaves it partly filled, with O)", "YSF(0001) is made neutral by a partly filled outer plane, and ends, before relaxing and in 2 cells of its face, in YF₂, S₂ at 2.7 Å"], "other_endings": [], "bonding": "shortest distance across 2.15 Å (Y–O, the film's atom first); contacts within 1.17 times their covalent radii and 0.7 Å of both atoms' shortest: Y–O 6.8 per nm² at 2.15–2.34 Å, F–Pb 2.3 per nm² at 2.30–2.35 Å, F–Ba 11.3 per nm² at 2.58–3.10 Å, S–Ba 2.3 per nm² at 3.02–3.31 Å", "structure": {"cell_A": [[0.0, 7.29, 0.0], [-12.191, 0.0, 0.0], [0.0, 0.0, 57.6]], "symbols": "O O Ba Pb Ba O O O O Ba Pb Ba O O O O Ba Pb Ba O O O O Ba Pb Ba O O O O Ba Pb Ba O O O O Ba Pb Ba O O O O Ba Pb Ba O O O O Ba Pb Ba O O O O Ba Pb Ba O O O O Ba Pb Ba O O O O Ba Pb Ba O O O O Ba Pb Ba O O O O Ba Pb Ba O O O O Ba Pb Ba O O F Y F S S Y Y S S Y F F Y F F S S Y Y S S Y F F Y F F S S Y Y S S Y F F F Y F S S Y Y S S Y F F Y F F S S Y Y S S Y F F Y F F S S Y Y S S Y F F F Y F S S Y Y S S Y F F Y F F S S Y Y S S Y F F Y F F S S Y Y S S Y F F", "substrate_atoms": 98, "positions_from_the_learned_potential_A": [[-2.19, 0.86, 6.67], [-5.79, 6.03, 6.68], [-3.2, 5.89, 6.94], [-0.27, 0.52, 7.52], [-3.16, 2.06, 8.68], [-12.05, 2.34, 8.47], [-4.5, 7.07, 8.97], [-1.35, 6.99, 9.2], [-3.05, 4.48, 9.43], [-12.16, 4.71, 9.52], [-3.04, 6.4, 10.42], [-6.08, 0.81, 11.26], [-3.05, 1.07, 11.34], [-1.52, 5.73, 11.82], [-4.57, 5.73, 11.82], [-6.1, 3.13, 12.3], [-3.05, 3.36, 12.4], [-0.0, 5.1, 13.2], [-3.05, 6.84, 14.0], [-0.0, 7.06, 14.11], [-4.57, 4.46, 14.59], [-1.52, 4.46, 14.59], [-3.05, 1.86, 15.07], [-0.0, 2.08, 15.17], [-3.05, 3.82, 15.97], [-6.1, 5.56, 16.77], [-3.05, 5.79, 16.87], [-1.52, 3.19, 17.36], [-4.57, 3.19, 17.36], [-6.1, 0.59, 17.84], [-3.05, 0.81, 17.94], [-0.0, 2.55, 18.74], [-3.05, 4.29, 19.54], [-0.0, 4.51, 19.64], [-4.61, 1.88, 20.17], [-1.53, 1.86, 20.09], [-3.11, 6.62, 20.61], [-12.18, 6.85, 20.6], [-3.03, 1.28, 21.56], [-6.04, 3.0, 22.32], [-3.01, 3.3, 22.22], [-1.39, 0.45, 22.72], [-4.56, 0.46, 22.93], [-5.74, 5.18, 23.83], [-3.0, 5.57, 23.35], [-6.06, 0.07, 24.4], [-2.93, 1.29, 26.18], [-0.38, 2.26, 25.02], [-1.38, 6.45, 25.66], [-8.28, 0.86, 6.67], [-11.88, 6.03, 6.68], [-9.3, 5.89, 6.94], [-6.36, 0.52, 7.52], [-9.26, 2.06, 8.68], [-5.95, 2.34, 8.47], [-10.59, 7.07, 8.97], [-7.45, 6.99, 9.2], [-9.15, 4.48, 9.43], [-6.06, 4.71, 9.52], [-9.14, 6.4, 10.42], [-12.17, 0.81, 11.26], [-9.15, 1.07, 11.34], [-7.62, 5.73, 11.82], [-10.67, 5.73, 11.82], [-12.19, 3.13, 12.3], [-9.14, 3.36, 12.4], [-6.1, 5.1, 13.2], [-9.14, 6.84, 14.0], [-6.1, 7.06, 14.11], [-10.67, 4.46, 14.59], [-7.62, 4.46, 14.59], [-9.14, 1.86, 15.07], [-6.1, 2.08, 15.17], [-9.14, 3.82, 15.97], [-12.19, 5.56, 16.77], [-9.14, 5.79, 16.87], [-7.62, 3.19, 17.36], [-10.67, 3.19, 17.36], [-12.19, 0.59, 17.84], [-9.14, 0.81, 17.94], [-6.1, 2.55, 18.74], [-9.14, 4.29, 19.54], [-6.1, 4.51, 19.64], [-10.67, 1.9, 20.19], [-7.65, 1.89, 20.12], [-9.25, 6.58, 20.77], [-6.04, 6.85, 20.65], [-9.12, 1.29, 21.58], [-0.03, 3.0, 22.29], [-9.1, 3.23, 22.46], [-7.48, 0.59, 22.84], [-10.64, 0.72, 23.16], [-12.08, 5.17, 23.74], [-9.21, 5.6, 23.4], [-0.07, 0.12, 24.37], [-9.16, 1.94, 25.31], [-5.68, 2.14, 25.08], [-7.75, 6.97, 25.57], [-10.91, 0.08, 50.54], [-0.75, 0.73, 49.93], [-0.74, 2.43, 50.93], [-8.86, 5.82, 47.92], [-10.89, 1.9, 47.95], [-8.86, 0.81, 46.32], [-10.89, 4.47, 46.64], [-10.89, 6.86, 45.09], [-0.73, 3.22, 45.09], [-10.89, 6.88, 42.36], [-8.86, 0.79, 42.36], [-8.86, 5.68, 42.36], [-0.73, 3.23, 42.36], [-10.89, 4.43, 42.36], [-10.89, 2.03, 42.36], [-10.89, 6.86, 39.63], [-0.73, 3.22, 39.63], [-8.86, 0.81, 38.25], [-10.89, 4.45, 38.25], [-8.86, 5.68, 36.86], [-10.89, 2.04, 36.86], [-8.86, 5.67, 34.13], [-8.86, 0.82, 34.13], [-10.89, 6.87, 34.12], [-10.89, 2.03, 34.13], [-10.89, 4.47, 34.13], [-0.73, 3.23, 34.12], [-8.82, 5.63, 31.43], [-11.02, 2.06, 31.45], [-8.89, 0.86, 30.2], [-10.91, 4.45, 30.08], [-10.77, 6.81, 28.66], [-0.75, 3.24, 28.48], [-0.48, 4.32, 25.76], [-10.33, 6.87, 25.68], [-10.46, 4.31, 26.04], [-2.78, 0.08, 50.54], [-4.81, 0.73, 49.93], [-4.8, 2.43, 50.93], [-0.73, 5.82, 47.92], [-2.76, 1.9, 47.95], [-0.73, 0.81, 46.32], [-2.76, 4.47, 46.64], [-2.76, 6.86, 45.09], [-4.79, 3.22, 45.09], [-2.76, 6.88, 42.36], [-0.73, 0.79, 42.36], [-0.73, 5.68, 42.36], [-4.79, 3.23, 42.36], [-2.76, 4.43, 42.36], [-2.76, 2.03, 42.36], [-2.76, 6.86, 39.63], [-4.8, 3.22, 39.63], [-0.73, 0.81, 38.25], [-2.76, 4.45, 38.25], [-0.73, 5.68, 36.86], [-2.76, 2.04, 36.86], [-0.73, 5.67, 34.13], [-0.73, 0.82, 34.13], [-2.76, 6.87, 34.12], [-2.76, 2.03, 34.13], [-2.76, 4.47, 34.13], [-4.79, 3.23, 34.12], [-0.76, 5.7, 31.42], [-2.72, 2.03, 31.41], [-0.74, 0.77, 29.93], [-2.76, 4.43, 29.97], [-2.8, 6.84, 28.7], [-4.61, 3.06, 28.51], [-5.43, 4.14, 25.78], [-4.53, 6.41, 25.86], [-3.03, 3.91, 25.54], [-6.84, 0.08, 50.54], [-8.88, 0.73, 49.93], [-8.87, 2.43, 50.93], [-4.79, 5.82, 47.92], [-6.82, 1.9, 47.95], [-4.79, 0.81, 46.32], [-6.83, 4.47, 46.64], [-6.83, 6.86, 45.09], [-8.86, 3.22, 45.09], [-6.82, 6.88, 42.36], [-4.79, 0.79, 42.36], [-4.79, 5.68, 42.36], [-8.86, 3.23, 42.36], [-6.82, 4.43, 42.36], [-6.82, 2.03, 42.36], [-6.83, 6.86, 39.63], [-8.86, 3.22, 39.63], [-4.8, 0.81, 38.25], [-6.83, 4.45, 38.25], [-4.79, 5.68, 36.86], [-6.83, 2.04, 36.86], [-4.79, 5.67, 34.13], [-4.79, 0.82, 34.13], [-6.82, 6.87, 34.12], [-6.82, 2.03, 34.13], [-6.83, 4.47, 34.13], [-8.86, 3.23, 34.12], [-4.84, 5.62, 31.39], [-6.8, 2.17, 31.43], [-4.82, 0.79, 30.06], [-6.77, 4.46, 29.79], [-6.99, 7.1, 28.74], [-8.99, 3.23, 28.63], [-8.77, 5.68, 26.93], [-6.73, 4.71, 27.47], [-7.9, 4.2, 25.36]], "relaxed_positions_A": [[-2.19, 0.86, 6.67], [-5.79, 6.03, 6.68], [-3.2, 5.89, 6.94], [-0.27, 0.52, 7.52], [-3.16, 2.06, 8.68], [-12.05, 2.34, 8.47], [-4.5, 7.07, 8.97], [-1.35, 6.99, 9.2], [-3.05, 4.48, 9.43], [-12.16, 4.71, 9.52], [-3.04, 6.4, 10.42], [-6.08, 0.81, 11.26], [-3.05, 1.07, 11.34], [-1.52, 5.73, 11.82], [-4.57, 5.73, 11.82], [-6.1, 3.13, 12.3], [-3.05, 3.36, 12.4], [0.0, 5.1, 13.2], [-3.05, 6.84, 14.0], [0.0, 7.06, 14.11], [-4.57, 4.46, 14.59], [-1.52, 4.46, 14.59], [-3.05, 1.86, 15.07], [0.0, 2.08, 15.17], [-3.05, 3.82, 15.97], [-6.1, 5.56, 16.77], [-3.05, 5.79, 16.87], [-1.52, 3.19, 17.36], [-4.57, 3.19, 17.36], [-6.1, 0.59, 17.84], [-3.05, 0.81, 17.94], [0.0, 2.55, 18.74], [-3.05, 4.29, 19.54], [0.0, 4.51, 19.64], [-4.6, 1.88, 20.14], [-1.53, 1.86, 20.07], [-3.1, 6.64, 20.58], [-12.17, 6.86, 20.63], [-3.04, 1.29, 21.54], [-6.05, 3.01, 22.31], [-3.02, 3.32, 22.16], [-1.41, 0.49, 22.71], [-4.58, 0.48, 22.88], [-5.75, 5.21, 23.77], [-3.01, 5.59, 23.36], [-6.06, 0.08, 24.37], [-2.93, 1.31, 26.19], [-0.32, 2.27, 24.97], [-1.39, 6.45, 25.61], [-8.28, 0.86, 6.67], [-11.88, 6.03, 6.68], [-9.3, 5.89, 6.94], [-6.36, 0.52, 7.52], [-9.26, 2.06, 8.68], [-5.95, 2.34, 8.47], [-10.59, 7.07, 8.97], [-7.45, 6.99, 9.2], [-9.15, 4.48, 9.43], [-6.06, 4.71, 9.52], [-9.14, 6.4, 10.42], [-12.17, 0.81, 11.26], [-9.15, 1.07, 11.34], [-7.62, 5.73, 11.82], [-10.67, 5.73, 11.82], [-12.19, 3.13, 12.3], [-9.14, 3.36, 12.4], [-6.1, 5.1, 13.2], [-9.14, 6.84, 14.0], [-6.1, 7.06, 14.11], [-10.67, 4.46, 14.59], [-7.62, 4.46, 14.59], [-9.14, 1.86, 15.07], [-6.1, 2.08, 15.17], [-9.14, 3.82, 15.97], [-12.19, 5.56, 16.77], [-9.14, 5.79, 16.87], [-7.62, 3.19, 17.36], [-10.67, 3.19, 17.36], [-12.19, 0.59, 17.84], [-9.14, 0.81, 17.94], [-6.1, 2.55, 18.74], [-9.14, 4.29, 19.54], [-6.1, 4.51, 19.64], [-10.66, 1.9, 20.15], [-7.66, 1.88, 20.08], [-9.25, 6.6, 20.73], [-6.04, 6.87, 20.65], [-9.12, 1.3, 21.57], [-0.03, 3.02, 22.28], [-9.1, 3.26, 22.37], [-7.47, 0.61, 22.79], [-10.67, 0.73, 23.08], [-12.08, 5.22, 23.67], [-9.22, 5.62, 23.4], [-0.07, 0.13, 24.35], [-9.2, 1.96, 25.38], [-5.66, 2.14, 25.02], [-7.78, 6.97, 25.49], [-10.91, 0.11, 50.49], [-0.76, 0.75, 49.88], [-0.75, 2.45, 50.88], [-8.86, 5.84, 47.87], [-10.89, 1.92, 47.9], [-8.86, 0.83, 46.27], [-10.9, 4.49, 46.59], [-10.9, 6.89, 45.04], [-0.74, 3.24, 45.04], [-10.89, 6.9, 42.31], [-8.86, 0.81, 42.31], [-8.86, 5.7, 42.31], [-0.73, 3.25, 42.31], [-10.89, 4.46, 42.31], [-10.89, 2.05, 42.31], [-10.9, 6.89, 39.58], [-0.74, 3.24, 39.58], [-8.87, 0.83, 38.2], [-10.9, 4.47, 38.2], [-8.86, 5.7, 36.81], [-10.9, 2.06, 36.81], [-8.86, 5.69, 34.08], [-8.86, 0.85, 34.08], [-10.89, 6.89, 34.07], [-10.89, 2.05, 34.08], [-10.9, 4.49, 34.08], [-0.74, 3.25, 34.07], [-8.8, 5.64, 31.36], [-11.0, 2.07, 31.37], [-8.88, 0.85, 30.16], [-10.9, 4.47, 30.04], [-10.77, 6.83, 28.58], [-0.74, 3.25, 28.38], [-0.46, 4.33, 25.75], [-10.35, 6.88, 25.6], [-10.45, 4.34, 25.95], [-2.78, 0.11, 50.49], [-4.82, 0.75, 49.88], [-4.81, 2.45, 50.88], [-0.74, 5.84, 47.87], [-2.76, 1.92, 47.9], [-0.73, 0.83, 46.27], [-2.77, 4.49, 46.59], [-2.77, 6.89, 45.04], [-4.8, 3.24, 45.04], [-2.77, 6.9, 42.31], [-0.73, 0.81, 42.31], [-0.73, 5.7, 42.31], [-4.8, 3.25, 42.31], [-2.77, 4.46, 42.31], [-2.77, 2.05, 42.31], [-2.77, 6.89, 39.58], [-4.8, 3.24, 39.58], [-0.74, 0.83, 38.2], [-2.77, 4.47, 38.2], [-0.74, 5.7, 36.81], [-2.77, 2.06, 36.81], [-0.73, 5.69, 34.08], [-0.74, 0.85, 34.08], [-2.77, 6.89, 34.07], [-2.77, 2.05, 34.08], [-2.77, 4.49, 34.08], [-4.8, 3.25, 34.07], [-0.75, 5.71, 31.35], [-2.72, 2.05, 31.34], [-0.74, 0.78, 29.91], [-2.75, 4.44, 29.92], [-2.79, 6.86, 28.65], [-4.61, 3.08, 28.42], [-5.44, 4.15, 25.76], [-4.52, 6.42, 25.78], [-3.04, 3.93, 25.47], [-6.85, 0.11, 50.49], [-8.88, 0.75, 49.88], [-8.87, 2.45, 50.88], [-4.8, 5.84, 47.87], [-6.83, 1.92, 47.9], [-4.8, 0.83, 46.27], [-6.83, 4.49, 46.59], [-6.83, 6.89, 45.04], [-8.86, 3.24, 45.04], [-6.83, 6.9, 42.31], [-4.8, 0.81, 42.31], [-4.8, 5.7, 42.31], [-8.86, 3.25, 42.31], [-6.83, 4.46, 42.31], [-6.83, 2.05, 42.31], [-6.83, 6.89, 39.58], [-8.87, 3.24, 39.58], [-4.8, 0.83, 38.2], [-6.83, 4.47, 38.2], [-4.8, 5.7, 36.81], [-6.83, 2.06, 36.81], [-4.8, 5.69, 34.08], [-4.8, 0.85, 34.08], [-6.83, 6.89, 34.07], [-6.83, 2.05, 34.08], [-6.83, 4.49, 34.08], [-8.86, 3.25, 34.07], [-4.82, 5.63, 31.31], [-6.8, 2.19, 31.36], [-4.81, 0.8, 30.03], [-6.76, 4.48, 29.74], [-6.99, 7.13, 28.66], [-8.99, 3.27, 28.54], [-8.76, 5.69, 26.93], [-6.72, 4.73, 27.4], [-7.88, 4.18, 25.31]], "largest_force_eV_per_A": 0.019}, "notes_on_the_results": {"warnings": ["Ba₂PbO₄'s bare levels, and so the dipole, are those of its partly filled plane, and may be far from a real surface's. So may the line-up, where the crystals hardly bond.", "In the slab of YSF, the elements' potentials have shifted from the bulk's by amounts that differ by 0.47 eV, and their mean places its edges.", "YSF's bare levels, and so the dipole, are those of its partly filled plane, and may be far from a real surface's. So may the line-up, where the crystals hardly bond.", "The joined cell has rearranged, moving an atom of Y in YSF by 2.7 Å, and another search could end elsewhere.", "The crystals have begun to react or mix, and the values include that. These atoms have lost at least half of their shortest bonds to their own crystal, and are bonded to the other: 1 Ba of Ba₂PbO₄ (from O to F), 1 Y of YSF (from F to O) and 1 F of YSF (from Y to Pb).", "Alone, the slab of YSF has rearranged, moving an atom of F by 2.8 Å. Its bare levels are that slab's, and the work is measured against it."]}, "run_times": ["structure search with the learned potential PET-MAD and D3 (206 atoms): 872 s on 16 vCPUs (AMD EPYC).", "r²SCAN+rVV10 potentials and edges of a bulk crystal in our DFT code, 2 runs (7 to 12 atoms): 7 to 9 s each on 16 vCPUs (AMD EPYC, Intel Xeon).", "HSE06 band edges of a bulk crystal in our DFT code, 2 runs (7 to 12 atoms): 9 to 12 s each on 16 vCPUs (AMD EPYC, Intel Xeon).", "r²SCAN+rVV10 relaxation of a slab in our DFT code, 3 runs (98 to 206 atoms): 85 to 1,005 s each on 16 vCPUs (AMD EPYC, Intel Xeon).", "r²SCAN+rVV10 single point of a slab in our DFT code, 3 runs (98 to 206 atoms): 69 to 456 s each on 16 vCPUs (AMD EPYC, Intel Xeon)."]}